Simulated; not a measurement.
{"formula": "Y5MgGa4", "space_group": "P4/mmm", "property": "Bader charges", "method": {"name": "r²SCAN, with Bader's analysis of the density", "program": "our DFT code", "known_error": "In our tests on over 100 crystals, our DFT code's and VASP's mean charges of an element differed by 0.01 e in the median, and by about 0.3 e at most, in perchlorates, where our DFT code's match a calculation with all the electrons."}, "notes": ["Sites are numbered by element in the order of the structure's list, and are given only where an element's atoms differ by 0.05 e or more.", "A Bader charge is not an oxidation state: in a salt it's usually smaller, and in an alloy it also counts how the atoms share the space.", "Our own script averages the atoms' charges, and gives any maximum of the density on a bond between two like atoms of a non-metal or metalloid to those atoms.", "Electrons between the atoms, as in an electride, count as an atom's unless the density has a maximum there."], "values": {"mean_charges_e": {"Y": 1.37, "Mg": -0.58, "Ga": -1.57}, "charges_of_unlike_sites_e": {"Y1": 1.45, "Y2": 1.45, "Y3": 1.26, "Ga1": -1.46, "Ga2": -1.68}, "mean_basin_volumes_Å3": {"Y": 18.3, "Mg": 26.2, "Ga": 29.5}}, "structure": {"cell": {"a": 3.604, "c": 18.156}, "sites": [["Y", "1a", 0, 0, 0], ["Y", "2g", 0, 0, 0.1944], ["Y", "2g", 0, 0, 0.388], ["Mg", "1d", 0.5, 0.5, 0.5], ["Ga", "2h", 0.5, 0.5, 0.0972], ["Ga", "2h", 0.5, 0.5, 0.2947]], "relaxed_in": "r²SCAN", "starting_structure": "a guess, made by putting other elements into a known structure and scaling its cell"}, "ground_state": {"method": "r²SCAN", "program": "our DFT code", "energy_above_hull_meV_per_atom": 109, "magnetic_order": "none"}, "run_times": {"this_property": ["Our DFT code, r²SCAN single point with Bader charges (10 atoms, 392 k-points): 31 s on 4 vCPUs (AMD EPYC)."]}}